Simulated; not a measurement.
{"formula": "KY2I7", "space_group": "Cmmm", "property": "orbital make-up of the electronic states", "method": {"name": "r²SCAN+rVV10, with Löwdin's projections of the states", "program": "our DFT code", "known_error": "In our tests on 61 crystals, our DFT code and VASP agreed within 0.05 eV on a centre and 1 point on a share nine times in ten, but another choice of orbitals often changes a share by 10 to 60% of itself, and typically moves a centre by 0.1 eV, or by 0.3 for an early metal's d and 0.7 for a metal's p."}, "notes": ["Our DFT code projects the states on free atoms' orbitals, made orthogonal by Löwdin's method, and our own script averages over energy, so counts and shares are approximate.", "A shell's centre is the mean energy of the middle 80% of its filled states, over all its element's atoms, and its marks are the means around their 10% and 90% points. Its count includes its share of the bonds, so a formally empty shell has one too.", "Energies are from the valence-band top, and states are counted down to −17 eV. A shell may have gaps between its marks, so its centre is a mean and needn't be a level. Weight in a distant band can pull a mark far out, and the centre too.", "The shares of the highest filled and the lowest empty state are means over any states that are degenerate with them. Those within 0.3 eV can differ, since a flatter band nearby can outweigh that state.", "The rest of the states lies in shells that aren't named, such as most elements' outer s, or in no orbital, as between the atoms. Most metals' empty p shells aren't projected on, so their neighbours' counts and shares take in part of that weight.", "The d shell of Y is wide enough to take in part of the neighbours' states, so its weight in the filled states can be too high.", "These states are calculated without spin–orbit coupling, which would split I 5p.", "The remaining notes are on the crystal's structure and ground state.", "The gap of a halide in r²SCAN+rVV10 is typically 25 to 35% too narrow, by our tests.", "With spin–orbit coupling a gap in r²SCAN+rVV10 is usually too narrow, so it needn't be nearer the real one than the gap without."], "values": {"filled_shells": {"K 3p": {"electrons_per_atom": 6.0, "centre_eV": -14.13, "lower_mark_eV": -14.2, "upper_mark_eV": -14.1}, "Y 4d": {"electrons_per_atom": 1.8, "centre_eV": null, "lower_mark_eV": null, "upper_mark_eV": -1.0}, "I 5p": {"electrons_per_atom": 5.4, "centre_eV": -1.93, "lower_mark_eV": -3.4, "upper_mark_eV": -0.7}}, "shares_within_0.3_eV_of_the_valence_band_top_percent": {"I 5p": 92, "Y 4d": 6, "the rest": 2}, "shares_within_0.3_eV_of_the_conduction_band_bottom_percent": {"Y 4d": 92, "I 5p": 4, "the rest": 4}, "shares_of_the_highest_filled_state_percent": {"I 5p": 93, "Y 4d": 4, "the rest": 2}, "shares_of_the_lowest_empty_state_percent": {"Y 4d": 94, "I 5p": 2, "the rest": 4}}, "structure": {"cell": {"a": 9.715, "b": 15.459, "c": 5.954}, "sites": [["K", "2a", 0, 0, 0], ["Y", "4j", 0, 0.3012, 0.5], ["I", "2c", 0.5, 0, 0.5], ["I", "4i", 0, 0.2947, 0], ["I", "8q", 0.1878, 0.1371, 0.5]], "relaxed_in": "r²SCAN+rVV10", "starting_structure": "a guess, made by putting other elements into a known structure and scaling its cell"}, "ground_state": {"method": "r²SCAN+rVV10", "program": "our DFT code", "energy_above_hull_meV_per_atom": 127, "magnetic_order": "none"}, "notes_on_the_results": {"notes": ["Part of Y 4d lies far down, among the s bands, which pull its lower mark down to −10.4 eV, and can pull its centre too, which comes out at −3.01 eV, so neither is given as a value.", "The highest energy at which K 3p holds most of the states is −14.11 eV, and the next band begins 1.35 eV above that."]}, "run_times": {"this_property": ["Our DFT code, r²SCAN+rVV10 single point with density of states (10 atoms, 45 k-points, 490-point k-mesh for the density of states): 54 s on 16 vCPUs (Intel Xeon)."]}}